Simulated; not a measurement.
{"material": "R-3m Sr₃V₂O₈(01-12) on F-43m SiC(110)", "family": "junctions of semiconductors and insulators", "design": {"substrate": "SiC", "film": "Sr3V2O8", "fit": 1}, "method": "One abrupt interface between two stoichiometric slabs in vacuum, at 0 K, with the film strained to the substrate. Indices are on the axes of each space group's standard setting. Each crystal was relaxed beforehand in r²SCAN+rVV10 in VASP. The learned potential PET-MAD ranked its faces and endings, and with D3 chose the arrangement, and but for magnetic metals and some other magnets set the film's thinning and inner displacements and each slab's far face, which DFT holds as they are. r²SCAN+rVV10 in our DFT code (PAW, 480 eV, dipole correction) relaxed up to 6 Å on each side of the interface, and the same atoms of each slab alone, for up to three pairs of endings. The values are those of the pair with the highest work of separation less the cost of its two cuts, which is the potential's less what the bare slabs gain in DFT. Band edges are those of the unstrained bulk crystals in HSE06, plus any spin–orbit shift from r²SCAN in VASP, lined up by the atoms' potentials in each slab's middle, and followed to the interface along any field there.", "check_against_measurements": {"summary": "The valence offsets were compared with published measurements on 103 pairs, whatever face was measured, and the conduction offsets on 40, many of them derived from measured gaps. They were 0.91 and 0.93 eV off (root mean square). Half of the valence offsets were within 0.38 eV, but 19 missed by over 1 eV, and the worst by 3.9 eV. Sorted afterwards, those with a face that is said to be made neutral by a partly filled plane, or with a warning of a field, did no better than predicting no change, and those with a gap of over 6 eV were about 1.2 eV off. The work and the dipole are unchecked. About a fifth of the library was added after this comparison: most of its magnets, ordered alloys and semimetals, every crystal of over 24 atoms, and those with Pr, Nd or a noble gas.", "properties": {"valence offset": {"bar": "missed, with a mean error in a change of 0.92 eV, against a bar of 0.35 and 1.76 for predicting no change", "least_change_taken_as_resolved": "0.95 eV"}, "conduction offset": {"bar": "missed, with a mean error in a change of 0.70 eV, against a bar of 0.35 and 1.42 for predicting no change", "least_change_taken_as_resolved": "0.95 eV"}}}, "known_limit": "Our DFT code often warns that a k-mesh, which is shifted off Γ, lacks the crystal's symmetry. For 107 bulk crystals with that warning, the HSE06 gaps were within 0.1 eV of VASP's. Its effect on the slabs is untested.", "warnings": ["Nothing tests how far the two crystals would react in time, or whether this interface could be grown. Other faces, endings or oxygen contents can give very different values."], "caution": "Some of these results are doubtful; see the notes after them.", "substrate": {"formula": "SiC", "space_group": "F-43m", "lattice_lengths_A": [4.35, 4.35, 4.35], "face": "(110)", "cells_in_the_ending": 1, "outer_planes_before_relaxing": "SiC, SiC at 1.5 Å", "on_the_relaxed_bare_face": "each element's outermost atom lies at a depth of 0.0 Å for C and 0.2 Å for Si", "hse06_gap_eV": 2.22, "r2scan_rvv10_gap_without_spin_orbit_coupling_eV": 1.68, "spin_orbit_coupling_included": false, "bare_ionisation_energy_eV": 6.72, "bare_electron_affinity_eV": 4.5}, "film": {"formula": "Sr3V2O8", "space_group": "R-3m", "lattice_lengths_A": [5.579, 5.579, 20.135], "face": "(01-12)", "cells_in_the_ending": 1, "outer_planes_before_relaxing": "SrO, O at 0.5 Å, V at 1.2 Å, SrO₂ at 1.9 Å", "on_the_relaxed_bare_face": "each element's outermost atom lies at a depth of 0.0 Å for O, 0.5 Å for Sr and 1.2 Å for V", "note": "The lattice lengths are the unstrained crystal's, and the bare levels the strained film's.", "hse06_gap_eV": 5.23, "r2scan_rvv10_gap_without_spin_orbit_coupling_eV": 4.06, "spin_orbit_coupling_included": true, "bare_ionisation_energy_eV": 7.03, "bare_electron_affinity_eV": 1.8}, "fit": "1 cell of Sr₃V₂O₈(01-12) on 3 of SiC(110), with [2-1-10] along [1-1-2], in 40.1 Å² and 137 atoms; the film is strained by +1.2% and −4.5% in the plane and +1.2% along its normal", "values": {"valence_offset_eV": -3.2, "conduction_offset_eV": -0.19, "work_of_separation_J_per_m2": 1.57, "shortest_distance_across_A": 1.68, "interface_dipole_eV": -2.89, "alignment": "staggered (type II), with the lower conduction edge in Sr₃V₂O₈ and the higher valence edge in SiC"}, "standard_errors": {}, "definitions": {"valence_offset_eV": "The film's valence edge less the substrate's.", "conduction_offset_eV": "The film's conduction edge less the substrate's.", "work_of_separation_J_per_m2": "The energy to part the interface into two relaxed slabs, with the film still strained.", "shortest_distance_across_A": "The shortest distance between an atom of the substrate and one of the film.", "interface_dipole_eV": "How far joining raises the film's levels against the substrate's, from where a common vacuum level puts them."}, "search": ["the learned potential PET-MAD, with D3's dispersion, relaxed 32 placings, and has a work of separation of 1.74 J/m² for this one", "SiC ends, before relaxing and in one cell of its face, in SiC, SiC at 1.5 Å", "Sr₃V₂O₈ ends, before relaxing and in one cell of its face, in SrO, O at 0.5 Å, V at 1.2 Å, SrO₂ at 1.9 Å"], "other_endings": [], "bonding": "shortest distance across 1.68 Å (O–Si, the film's atom first); contacts within 1.17 times their covalent radii and 0.7 Å of both atoms' shortest: O–Si 5.0 per nm² at 1.68–1.75 Å, V–C 2.5 per nm² at 2.30 Å, Sr–C 2.5 per nm² at 2.47 Å", "structure": {"cell_A": [[3.076, 4.35, 0.0], [-6.152, 4.35, 0.0], [0.0, 0.0, 53.76]], "symbols": "Si C Si C Si C Si C Si C Si C Si C Si C Si C Si C Si C Si C Si C Si C Si C Si C Si C Si C Si C Si C Si C Si C Si C Si C Si C Si C Si C Si C Si C Si C Si C Si C Si C Si C Si C Si C O Sr O V O O Sr O O V O Sr O O Sr O V O O Sr O O V O Sr O O Sr O V O O Sr O O V O Sr O O Sr O V O O Sr O O V O Sr O O Sr O V O O Sr O O V O Sr O", "substrate_atoms": 72, "positions_from_the_learned_potential_A": [[-1.54, 6.3, 6.93], [-3.08, 5.48, 6.69], [-3.08, 4.35, 8.16], [-4.62, 3.29, 8.2], [-1.54, 6.52, 9.77], [-3.08, 5.43, 9.74], [-3.08, 4.35, 11.28], [-4.62, 3.27, 11.28], [-1.54, 6.53, 12.82], [-3.08, 5.44, 12.82], [-3.08, 4.35, 14.36], [-1.54, 7.61, 14.36], [-1.54, 6.53, 15.9], [-3.08, 5.44, 15.9], [-3.08, 4.35, 17.43], [-1.54, 7.61, 17.43], [-1.54, 6.53, 18.99], [-3.08, 5.43, 18.98], [-3.08, 4.34, 20.54], [-1.55, 7.6, 20.53], [-1.57, 6.52, 22.14], [-3.08, 5.42, 22.1], [-3.07, 4.2, 23.62], [-1.56, 7.63, 23.6], [-4.62, 6.3, 6.93], [-0.0, 1.13, 6.69], [-0.0, 0.0, 8.16], [1.54, 3.29, 8.2], [-4.62, 6.52, 9.77], [-0.0, 1.08, 9.74], [-0.0, 0.0, 11.28], [1.54, 3.27, 11.28], [-4.61, 6.53, 12.82], [0.0, 1.09, 12.82], [-6.15, 4.35, 14.36], [1.54, 3.26, 14.36], [1.54, 2.18, 15.9], [0.0, 1.09, 15.9], [-6.15, 4.35, 17.43], [1.54, 3.26, 17.43], [-4.61, 6.52, 18.97], [0.0, 1.09, 18.96], [-3.08, 8.7, 20.5], [1.54, 3.26, 20.48], [-4.6, 6.5, 22.04], [0.0, 1.11, 22.03], [-3.08, 8.62, 23.47], [1.54, 3.32, 23.44], [-1.54, 1.95, 6.93], [-0.0, 5.48, 6.69], [-0.0, 4.35, 8.16], [-1.54, 3.29, 8.2], [-1.54, 2.17, 9.77], [-0.0, 5.43, 9.74], [-0.0, 4.35, 11.28], [-1.54, 3.27, 11.28], [-1.54, 2.18, 12.82], [0.0, 5.44, 12.82], [0.0, 4.35, 14.36], [-1.54, 3.26, 14.36], [-1.54, 2.18, 15.9], [0.0, 5.44, 15.9], [0.0, 4.35, 17.43], [-1.54, 3.26, 17.43], [-1.53, 2.18, 18.97], [-0.0, 5.45, 18.95], [0.0, 4.35, 20.46], [-1.53, 3.26, 20.5], [-1.53, 2.18, 22.08], [-0.01, 5.49, 22.0], [-0.02, 4.13, 23.21], [-1.51, 3.28, 23.55], [-0.28, 0.33, 47.07], [-4.32, 6.46, 46.44], [-2.5, 1.91, 46.25], [-1.19, 0.98, 45.79], [-2.35, 6.6, 44.99], [-3.8, 4.55, 45.0], [-1.25, 4.28, 44.73], [-0.15, 1.95, 44.81], [1.31, 4.03, 44.81], [-4.44, 3.28, 44.08], [-3.18, 2.4, 43.34], [-4.36, 6.49, 43.07], [-5.43, 4.0, 42.86], [-0.32, 3.62, 42.5], [-1.4, 1.12, 42.3], [-2.58, 5.24, 41.98], [-1.32, 4.34, 41.3], [0.54, 1.34, 40.63], [2.14, 3.54, 40.66], [-4.52, 3.34, 40.47], [-0.36, 5.34, 40.31], [-1.95, 3.14, 40.29], [1.51, 2.33, 39.65], [-3.36, 5.81, 38.95], [-1.48, 1.19, 38.68], [0.51, 3.02, 38.43], [-3.59, 2.7, 38.11], [-1.6, 4.53, 37.87], [-5.87, 4.25, 37.6], [-4.59, 3.39, 36.9], [0.35, 4.74, 36.23], [-1.13, 2.58, 36.25], [1.44, 2.39, 36.06], [-3.63, 4.38, 35.91], [-2.14, 6.53, 35.88], [-1.76, 1.38, 35.24], [-0.47, 0.51, 34.54], [-1.67, 4.58, 34.27], [-2.75, 2.07, 34.02], [-3.78, 6.1, 33.71], [-4.87, 3.58, 33.46], [0.09, 3.3, 33.2], [1.38, 2.43, 32.49], [-2.92, 3.78, 31.82], [-1.31, 5.98, 31.85], [-1.82, 1.43, 31.65], [2.34, 3.43, 31.5], [0.74, 1.23, 31.48], [-1.95, 4.77, 30.83], [-0.68, 3.85, 30.2], [-4.88, 3.6, 29.89], [-2.9, 5.53, 29.59], [2.17, 4.9, 29.19], [1.08, 2.54, 29.25], [-3.1, 2.34, 28.81], [-1.82, 1.5, 28.06], [-2.47, 7.06, 26.6], [-4.53, 4.99, 27.32], [-1.89, 4.84, 27.36], [-0.72, 2.62, 27.42], [0.58, 4.88, 26.87], [-4.85, 4.06, 25.89], [-3.21, 4.78, 25.19], [1.23, 2.77, 25.86], [0.03, 0.63, 25.06]], "relaxed_positions_A": [[-1.54, 6.3, 6.93], [-3.08, 5.48, 6.69], [-3.08, 4.35, 8.16], [-4.62, 3.29, 8.2], [-1.54, 6.52, 9.77], [-3.08, 5.43, 9.74], [-3.08, 4.35, 11.28], [-4.62, 3.27, 11.28], [-1.54, 6.53, 12.82], [-3.08, 5.44, 12.82], [-3.08, 4.35, 14.36], [-1.54, 7.61, 14.36], [-1.54, 6.53, 15.9], [-3.08, 5.44, 15.9], [-3.08, 4.35, 17.43], [-1.54, 7.61, 17.43], [-1.55, 6.53, 18.99], [-3.08, 5.43, 18.99], [-3.08, 4.35, 20.54], [-1.55, 7.61, 20.55], [-1.58, 6.53, 22.13], [-3.09, 5.43, 22.11], [-3.07, 4.25, 23.6], [-1.57, 7.63, 23.65], [-4.62, 6.3, 6.93], [-0.0, 1.13, 6.69], [-0.0, 0.0, 8.16], [1.54, 3.29, 8.2], [-4.62, 6.52, 9.77], [-0.0, 1.08, 9.74], [-0.0, 0.0, 11.28], [1.54, 3.27, 11.28], [-4.61, 6.53, 12.82], [0.0, 1.09, 12.82], [-6.15, 4.35, 14.36], [1.54, 3.26, 14.36], [1.54, 2.18, 15.9], [0.0, 1.09, 15.9], [-6.15, 4.35, 17.43], [1.54, 3.26, 17.43], [-4.62, 6.52, 18.97], [-0.0, 1.09, 18.97], [-3.09, 8.7, 20.51], [1.53, 3.26, 20.49], [-4.61, 6.52, 22.04], [-0.0, 1.11, 22.05], [-3.12, 8.63, 23.48], [1.51, 3.33, 23.45], [-1.54, 1.95, 6.93], [-0.0, 5.48, 6.69], [-0.0, 4.35, 8.16], [-1.54, 3.29, 8.2], [-1.54, 2.17, 9.77], [-0.0, 5.43, 9.74], [-0.0, 4.35, 11.28], [-1.54, 3.27, 11.28], [-1.54, 2.18, 12.82], [0.0, 5.44, 12.82], [0.0, 4.35, 14.36], [-1.54, 3.26, 14.36], [-1.54, 2.18, 15.9], [0.0, 5.44, 15.9], [0.0, 4.35, 17.43], [-1.54, 3.26, 17.43], [-1.54, 2.18, 18.98], [-0.0, 5.45, 18.97], [-0.01, 4.35, 20.48], [-1.54, 3.26, 20.52], [-1.53, 2.19, 22.1], [-0.02, 5.5, 22.04], [-0.03, 4.16, 23.26], [-1.53, 3.29, 23.6], [-0.21, 0.28, 46.98], [-4.26, 6.41, 46.34], [-2.44, 1.86, 46.16], [-1.13, 0.93, 45.7], [-2.29, 6.54, 44.89], [-3.74, 4.49, 44.91], [-1.19, 4.23, 44.64], [-0.09, 1.9, 44.72], [1.38, 3.97, 44.71], [-4.38, 3.23, 43.99], [-3.12, 2.35, 43.25], [-4.3, 6.43, 42.98], [-5.37, 3.94, 42.77], [-0.25, 3.57, 42.41], [-1.34, 1.07, 42.21], [-2.52, 5.19, 41.89], [-1.26, 4.29, 41.21], [0.6, 1.29, 40.54], [2.2, 3.48, 40.57], [-4.46, 3.29, 40.38], [-0.3, 5.29, 40.22], [-1.89, 3.08, 40.2], [1.57, 2.28, 39.55], [-3.3, 5.76, 38.86], [-1.42, 1.14, 38.59], [0.58, 2.97, 38.33], [-3.53, 2.65, 38.02], [-1.54, 4.48, 37.77], [-5.81, 4.2, 37.51], [-4.53, 3.34, 36.8], [0.41, 4.68, 36.13], [-1.06, 2.53, 36.16], [1.5, 2.33, 35.97], [-3.56, 4.33, 35.81], [-2.08, 6.48, 35.79], [-1.7, 1.33, 35.15], [-0.41, 0.46, 34.45], [-1.61, 4.53, 34.18], [-2.69, 2.02, 33.93], [-3.71, 6.05, 33.61], [-4.81, 3.52, 33.37], [0.16, 3.24, 33.1], [1.44, 2.38, 32.4], [-2.85, 3.73, 31.73], [-1.25, 5.93, 31.75], [-1.76, 1.38, 31.56], [2.4, 3.38, 31.41], [0.81, 1.18, 31.38], [-1.89, 4.72, 30.74], [-0.6, 3.78, 30.17], [-4.83, 3.56, 29.67], [-2.83, 5.48, 29.49], [2.23, 4.82, 29.11], [1.14, 2.49, 29.14], [-3.01, 2.26, 28.85], [-1.77, 1.45, 28.01], [-2.45, 7.08, 26.66], [-4.47, 4.97, 27.27], [-1.87, 4.8, 27.19], [-0.69, 2.59, 27.39], [0.59, 4.87, 26.81], [-4.86, 4.04, 25.81], [-3.24, 4.88, 25.14], [1.28, 2.72, 25.83], [-0.03, 0.61, 25.09]], "largest_force_eV_per_A": 0.058}, "notes_on_the_results": {"warnings": ["Alone, the slab of SiC has states deep in its gap, as a face that isn't fully reconstructed does. Its bare levels, the dipole and the work may therefore be far from a real surface's, and so may the line-up where the crystals hardly bond.", "The joined cell has rearranged, moving an atom of O in Sr₃V₂O₈ by 2.1 Å, and another search could end elsewhere."]}, "run_times": ["structure search with the learned potential PET-MAD and D3 (137 atoms): 578 s on 16 vCPUs (Intel Xeon).", "r²SCAN+rVV10 potentials and edges of a bulk crystal in our DFT code, 2 runs (2 to 13 atoms): 6 to 11 s each on 16 vCPUs (AMD EPYC, Intel Xeon).", "HSE06 band edges of a bulk crystal in our DFT code, 2 runs (2 to 13 atoms): 8 to 22 s each on 16 vCPUs (AMD EPYC, Intel Xeon).", "r²SCAN+rVV10 relaxation of a slab in our DFT code, 3 runs (65 to 137 atoms): 30 to 386 s each on 16 vCPUs (AMD EPYC, Intel Xeon).", "r²SCAN+rVV10 single point of a slab in our DFT code, 3 runs (65 to 137 atoms): 26 to 239 s each on 16 vCPUs (AMD EPYC, Intel Xeon)."]}